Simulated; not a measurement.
{"property": "how strain changes a point defect's energies", "host": "bixbyite In2O3", "formula": "In2O3", "defect": "a vacancy of In paired with a vacancy of O", "symbol": "v_In–v_O", "method": "Plane-wave PAW DFT, in a supercell of 160 sites with one k-point away from Γ, Gaussian smearing of 0.01 eV and no symmetry, at 0 K and without vibrations, dispersion or spin–orbit coupling. Each charge starts from its own lowest site, structure and spin, which a search of many sites, rebonded shapes and random moves had found in r²SCAN and HSE06, without strain and with an older build. HSE06 relaxed the atoms to 0.005 eV/Å without strain, and to 0.01 at each strain of the series. DD-r²SCAN and r²SCAN each moved the atoms again, without strain. Each method has its own lattice and elastic constants, and its cutoff's middle is 510 eV in HSE06, 570 eV in DD-r²SCAN and 570 eV in r²SCAN. DD-r²SCAN is a dielectric-dependent global hybrid on r²SCAN, whose 23.2% of exact exchange is the inverse of r²SCAN's optical permittivity. Each relaxed cell was searched for lower electronic states. A strained one starts from the unstrained structure and magnetic order, so another form may come lower under strain. Dipoles come from the stress less the perfect supercell's, averaged over the defect's own symmetry. Charged formation energies have Kumagai and Oba's correction, with r²SCAN's static permittivity and its slope in the strain. Their dipoles take the band edge's own slope, in place of the program's estimated offset.", "known_error": "Against measurements, and as a share of their mean size, HSE06 missed the volumes of 12 dopants in Si, Ge, GaAs and diamond by 20% on average, the pressure shifts of 16 levels in Si, Ge, GaAs and InP by 19%, and the traceless dipoles of 6 defects in Si and diamond by 26%, with every clear sign right. Most of those levels' shifts are largely the band's own. No other host was checked, and so no oxide or nitride.", "definitions": "Strain and stress are positive in tension. The conventional cell's a lies along x and its b in the plane of x and y, and tensors are listed as xx, yy, zz, yz, xz and xy. The elastic dipole is minus the formation energy's slope in the strain, with the atoms' chemical potentials fixed. The relaxation volume is that energy's slope in the pressure, where 1 Å³ is 6.24 meV/GPa. It's the crystal's change of volume at a fixed number of sites. An atom's listed neighbours are only its nearest, and may leave out bonds that are over about a tenth longer. So these volumes and the series leave out the new site that a vacancy's atom may take elsewhere, which its formation volume and enthalpy would include. A charged defect's values depend on where its electrons go, and have the Fermi level tied to the valence band's top unless they name the conduction band. Where a strain splits either edge, dipoles and slopes take its mean, while the series takes the highest valence state and the lowest conduction one. Under biaxial strain the crystal is a film on the named plane with a free face, and under uniaxial stress a bar along the named direction with free sides, both by linear elasticity. Slopes are for the printed orientation under each equivalent plane or direction. The series takes at each sign the one that lowers the energy most, as if the defect could turn. The values hold only for the printed form and its copies under the host's symmetry. Any form on an unlike site or along an unlike bond wasn't strained, though it can lie close in energy and have slopes of the other sign.", "notes": ["By the search it can also take the charge +2 and +3, at which it wasn't strained."], "host_crystal": {"space_group": "Ia-3", "a_b_c_Å": {"HSE06": [10.139, 10.139, 10.139], "DD-r²SCAN": [10.079, 10.079, 10.079], "r²SCAN": [10.157, 10.157, 10.157]}, "volume_per_atom_Å3": {"HSE06": 13.03, "DD-r²SCAN": 12.8, "r²SCAN": 13.1}, "bulk_modulus_GPa": {"HSE06": 171, "DD-r²SCAN": 186, "r²SCAN": 169}, "elastic_constants_in_HSE06_GPa": {"C11": 260, "C12": 127, "C44": 67}, "band_gap_eV": {"HSE06": 2.64, "DD-r²SCAN": 3.67, "r²SCAN": 1.67}, "gap_under_pressure_meV_per_GPa": {"HSE06": 37.1, "DD-r²SCAN": 35.6, "r²SCAN": 33.7}, "dipole_to_add_per_unit_charge_for_the_conduction_band_in_HSE06_eV": [6.3, 6.3, 6.3, 0.0, 0.0, 0.0]}, "states": [{"charge": -1, "net_spin_μB": 0, "structure_in_HSE06": {"point_group_within_0.1_Å": "1", "in_words": "A site of O, which in the perfect crystal has 4 neighbours at a mean 2.18 Å, is empty, with 3 In at 2.37 to 2.45 Å from its middle. A site of In, which in the perfect crystal has 6 neighbours at a mean 2.19 Å, is empty, with 5 O at 2.23 to 2.48 Å from its middle.", "nearest_atoms_Å": ["O -1.47 -0.88 -1.68", "In -0.54 -2.23 2.11", "In 1.78 0.53 2.05", "O 1.08 1.97 0.77", "In 2.22 -2.25 -0.32", "O 1.01 1.69 -2.29", "O -1.94 1.68 1.22", "O -2.07 2.13 -1.89"]}, "elastic_dipole_eV": {"HSE06": [5.4, 5.1, 3.5, 1.9, -2.7, 1.4], "DD-r²SCAN": [5.2, 5.1, 3.2, 2.2, -3.2, 1.7], "r²SCAN": [4.2, 4.0, 2.5, 1.9, -2.8, 1.6]}, "relaxation_volume_Å3": {"HSE06": 4.4, "DD-r²SCAN": 3.9, "r²SCAN": 3.4}, "relaxation_volume_with_the_Fermi_level_at_the_conduction_band_Å3": {"HSE06": -1.6, "DD-r²SCAN": -1.8, "r²SCAN": -2.0}, "slopes_of_the_formation_energy": {"meV_per_%_of_biaxial_strain": {"(0 0 1)": {"HSE06": -70, "DD-r²SCAN": -71, "r²SCAN": -58}, "(0 1 0)": {"HSE06": -40, "DD-r²SCAN": -33, "r²SCAN": -26}, "(1 0 0)": {"HSE06": -33, "DD-r²SCAN": -30, "r²SCAN": -23}}, "meV_per_%_of_strain_under_uniaxial_stress": {"[1 1 0]": {"HSE06": -43, "DD-r²SCAN": -47, "r²SCAN": -40}, "[1 -1 0]": {"HSE06": -4, "DD-r²SCAN": -2, "r²SCAN": 1}, "[1 0 -1]": {"HSE06": -49, "DD-r²SCAN": -53, "r²SCAN": -46}, "[1 0 1]": {"HSE06": 23, "DD-r²SCAN": 31, "r²SCAN": 28}, "[0 1 -1]": {"HSE06": 14, "DD-r²SCAN": 18, "r²SCAN": 18}, "[0 1 1]": {"HSE06": -37, "DD-r²SCAN": -39, "r²SCAN": -33}}}}], "agreement_of_the_methods": "Each of the defect's volumes and slopes has 3 methods. Of the 10 that aren't close to zero, they agree on every sign, and their range is a median 21% of the largest size.", "series_in_HSE06": {"hydrostatic_pressure": {"volume_change_%": [-1.5, 0.0, 1.5], "pressure_GPa": [2.66, 0.0, -2.47], "band_gap_eV": [2.734, 2.637, 2.543], "charge_-1": {"change_in_formation_energy_meV": [60, 0, -81], "mean_distance_from_an_empty_site_of_O_to_its_neighbours_Å": [2.373, 2.393, 2.412], "mean_distance_from_an_empty_site_of_In_to_its_neighbours_Å": [2.376, 2.404, 2.433]}}, "biaxial_strain_on_(0 0 1)_unless_another_is_named": {"strain_%": [-2.0, -1.0, 0.0, 1.0, 2.0], "stress_GPa": [-5.54, -2.7, 0.0, 2.56, 4.99], "volume_change_per_unit_strain": 1.02, "band_gap_eV": [2.72, 2.685, 2.637, 2.558, 2.467], "rise_of_the_valence_top_beyond_its_mean_slope_meV": [38, 15, 0, 13, 33], "charge_-1": {"plane": ["(1 0 0)", "(1 0 0)", null, "(0 0 1)", "(0 0 1)"], "change_in_formation_energy_meV": [-44, 1, 0, -100, -239], "mean_distance_from_an_empty_site_of_O_to_its_neighbours_Å": [2.366, 2.379, 2.393, 2.409, 2.426], "mean_distance_from_an_empty_site_of_In_to_its_neighbours_Å": [2.367, 2.386, 2.404, 2.426, 2.448]}}, "uniaxial_stress_along_[1 1 0]_unless_another_is_named": {"strain_%": [-1.0, 0.0, 1.0], "stress_GPa": [-1.81, 0.0, 1.74], "volume_change_per_unit_strain": 0.35, "band_gap_eV": [2.654, 2.637, 2.612], "rise_of_the_valence_top_beyond_its_mean_slope_meV": [5, 0, 3], "charge_-1": {"direction": ["[1 0 1]", null, "[1 0 -1]"], "change_in_formation_energy_meV": [-35, 0, -56], "mean_distance_from_an_empty_site_of_O_to_its_neighbours_Å": [2.388, 2.393, 2.395], "mean_distance_from_an_empty_site_of_In_to_its_neighbours_Å": [2.396, 2.404, 2.409]}}}, "run_times": ["HSE06 relaxation and search for lower states of the perfect supercell, in the DFT code (160 atoms): 33 s on one H200.", "HSE06 relaxation and search for lower states, in the DFT code (158 atoms): 40 s on one H200.", "HSE06 relaxations and searches for lower states under strain of the perfect supercell, in the DFT code (160 atoms): 53 s on one H100.", "HSE06 relaxations and searches for lower states under strain of the perfect supercell, in the DFT code, 4 runs (160 atoms): 63 to 116 s each on one H200.", "HSE06 relaxations and searches for lower states under strain, in the DFT code (158 atoms): 188 s on one H200.", "DD-r²SCAN relaxation and search for lower states of the perfect supercell, in the DFT code (160 atoms): 50 s on one H100.", "DD-r²SCAN relaxation and search for lower states, in the DFT code (158 atoms): 43 s on one H200.", "r²SCAN relaxation and search for lower states of the perfect supercell, in the DFT code (160 atoms): 91 s on 16 vCPUs (AMD EPYC).", "r²SCAN relaxation and search for lower states, in the DFT code (158 atoms): 77 s on 16 vCPUs (AMD EPYC)."]}